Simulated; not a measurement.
{"formula": "ScIr4Ge2", "space_group": "P4_2/mnm", "property": "Bader charges", "method": {"name": "r²SCAN, with Bader's analysis of the density", "program": "our DFT code", "known_error": "In our tests on over 100 crystals, our DFT code's and VASP's mean charges of an element differed by 0.01 e in the median, and by about 0.3 e at most, in perchlorates, where our DFT code's match a calculation with all the electrons."}, "notes": ["A Bader charge is not an oxidation state: in a salt it's usually smaller, and in an alloy it also counts how the atoms share the space.", "Our own script averages the atoms' charges, and gives any maximum of the density on a bond between two like atoms of a non-metal or metalloid to those atoms.", "Electrons between the atoms, as in an electride, count as an atom's unless the density has a maximum there.", "The values leave out spin–orbit coupling."], "values": {"mean_charges_e": {"Sc": 1.71, "Ir": -0.61, "Ge": 0.37}, "mean_basin_volumes_Å3": {"Sc": 11.7, "Ir": 18.5, "Ge": 13.2}}, "structure": {"cell": {"a": 7.592, "c": 3.884}, "sites": [["Sc", "2a", 0, 0, 0], ["Ir", "8i", 0.1642, 0.5727, 0], ["Ge", "4f", 0.2696, 0.2696, 0]], "relaxed_in": "r²SCAN", "starting_structure": "a guess, made by putting other elements into a known structure and scaling its cell"}, "ground_state": {"method": "r²SCAN", "program": "our DFT code", "energy_above_hull_meV_per_atom": 148, "magnetic_order": "none"}, "run_times": {"this_property": ["Our DFT code, r²SCAN single point with Bader charges (14 atoms, 400 k-points): 87 s on 4 vCPUs (Intel Xeon)."]}}